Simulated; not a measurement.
{"series": "WSSe (S–W–Se from the bottom) on WSSe (Se–W–S from the bottom), parallel", "what_changes": "the vertical field", "about": "These values are gathered from the members' own records, and the series may have further members that aren't given here. A pair of members is compared in the methods that have both. The methods disagree on it if two put it in opposite orders, each by more than any stated margin, and it's otherwise too close to tell if one is within that margin. Signs are counted likewise. A percentage is null where the mean size is within the margin. Agreement between methods doesn't show that they're right.", "quantities": [{"quantity": "the gap in the first hollow (AbA BcB), in eV", "methods_and_checks": ["Plane-wave PAW DFT in VASP, for free-standing layers with static nuclei, each in its method's own structure. Any values in HSE06 or the RPA are instead single points on the r²SCAN+rVV10 structures. Each layer's type of structure is assumed, and it may never have been made in that form. A stacking's letters are its planes' sites from the bottom, with capitals for the anions and a space between layers. A step is the electrostatic potential in the vacuum above less that below. The response to a field wasn't checked against measurements. The atoms are held."], "members": [{"member": "−2 V/nm", "r²SCAN+rVV10": 1.199, "LDA": 0.986, "HSE06": 1.581}, {"member": "−1 V/nm", "r²SCAN+rVV10": 1.259, "LDA": 0.989}, {"member": "−0.4 V/nm", "r²SCAN+rVV10": 1.278, "LDA": 0.985}, {"member": "0 V/nm", "r²SCAN+rVV10": 1.255, "LDA": 0.979, "HSE06": 1.651}, {"member": "+0.4 V/nm", "r²SCAN+rVV10": 1.23, "LDA": 0.971}, {"member": "+1 V/nm", "r²SCAN+rVV10": 1.193, "LDA": 0.956}, {"member": "+2 V/nm", "r²SCAN+rVV10": 1.126, "LDA": 0.923, "HSE06": 1.515}], "agreement": {"margin": 0.003, "all methods": {"on_each_member's_sign": {"agree": 7, "disagree": 0}, "on_each_pair's_order": {"agree": 16, "disagree": 3}}, "LDA against r²SCAN+rVV10": {"on_each_member's_sign": {"agree": 7, "disagree": 0}, "on_each_pair's_order": {"agree": 16, "disagree": 3}, "mean_difference": -0.25, "mean_absolute_difference_as_percent_of_the_mean_size": 20.5, "mean_absolute_difference_in_changes_between_members_as_percent_of_their_mean_size": 66.6}, "HSE06 against r²SCAN+rVV10": {"on_each_member's_sign": {"agree": 3, "disagree": 0}, "on_each_pair's_order": {"agree": 3, "disagree": 0}, "mean_difference": 0.389, "mean_absolute_difference_as_percent_of_the_mean_size": 32.6, "mean_absolute_difference_in_changes_between_members_as_percent_of_their_mean_size": 10.9}}}, {"quantity": "the energy of the bridge over the first hollow (AbA BcB), in meV per cell"}]}